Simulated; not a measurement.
{"formula": "Cs2NaAcI6", "space_group": "Fm-3m", "property": "Bader charges", "method": {"name": "r²SCAN+rVV10, with Bader's analysis of the density", "program": "our DFT code", "known_error": "In our tests on over 100 crystals, our DFT code's and VASP's mean charges of an element differed by 0.01 e in the median, and by about 0.3 e at most, in perchlorates, where our DFT code's match a calculation with all the electrons."}, "notes": ["A Bader charge is not an oxidation state: in a salt it's usually smaller, and in an alloy it also counts how the atoms share the space.", "Our own script averages the atoms' charges, and gives any maximum of the density on a bond between two like atoms of a non-metal or metalloid to those atoms.", "The values leave out spin–orbit coupling.", "The remaining notes are on the crystal's structure and ground state.", "The gap of a halide in r²SCAN+rVV10 is typically 25 to 35% too narrow, by our tests.", "With spin–orbit coupling a gap in r²SCAN+rVV10 is usually too narrow, so it needn't be nearer the real one than the gap without."], "values": {"mean_charges_e": {"Cs": 0.88, "Na": 0.86, "Ac": 2.02, "I": -0.77}, "mean_basin_volumes_Å3": {"Cs": 47.5, "Na": 9.3, "Ac": 25.9, "I": 58.8}}, "structure": {"cell": {"a": 12.528}, "sites": [["Cs", "8c", 0.25, 0.25, 0.25], ["Na", "4a", 0, 0, 0], ["Ac", "4b", 0.5, 0.5, 0.5], ["I", "24e", 0.244, 0, 0]], "relaxed_in": "r²SCAN+rVV10", "starting_structure": "a guess, made by putting other elements into another crystal's structure, and relaxing or resizing it with learned potentials"}, "ground_state": {"method": "r²SCAN+rVV10", "program": "our DFT code", "energy_above_hull_meV_per_atom": 69, "magnetic_order": "none"}, "run_times": {"this_property": ["Our DFT code, r²SCAN+rVV10 single point with Bader charges (10 atoms, 5×5×5 k-mesh): 18 s on 4 vCPUs (AMD EPYC)."]}}